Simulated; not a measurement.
{"material": "amorphous La₅₄Si₃₉Ta₇ oxynitride with 14% N", "family": "silicate, aluminate and oxynitride glasses", "design": {"Al": 0, "Mg": 0, "Sr": 0, "La": 54, "Y": 0, "Sc": 0, "Ta": 7, "Ti": 0, "nitrogen": 14}, "nominal_atomic_percent": {"La": 20.38, "Si": 14.72, "Ta": 2.64, "O": 53.54, "N": 8.72}, "method": "One small cell of this glass, which a learned potential quenched from the melt. r²SCAN in the DFT code relaxed the atoms without spin, in a cell whose volume the potential had set, and HSE06 was run on the result. A gap lies between a cell's highest filled and lowest empty levels at Γ, so tail and defect states count. The formation energy is from the elements' crystals and O₂ and N₂ molecules, with no correction. The quench is many orders of magnitude faster than any real melt's, and the glass has no hydrogen or pores, so a deposited film may be denser or lighter. This composition may crystallise, unmix or lose nitrogen when it is really melted.", "check_against_measurements": "None of these values has been checked against measurements.", "atoms_in_the_cell": {"La": 17, "N": 7, "O": 44, "Si": 12, "Ta": 2}, "shows_crystalline_order": false, "formation_energy_ev_per_atom": -3.105, "r2scan_gap_ev": 3.636, "hse06_gap_ev": 4.536, "relaxation": {"converged": true, "steps": 13, "energy_change_ev": -0.23, "largest_force_left_ev_per_angstrom": 0.044}, "structure_from_the_learned_potential": {"cubic_cell_side_angstrom": 10.689, "positions_angstrom": {"La": [[1.214, 7.149, 3.288], [3.283, 7.746, 6.692], [4.858, 5.716, 3.562], [7.448, 1.979, 3.342], [0.304, 0.033, 5.055], [3.633, 4.05, 7.32], [8.123, 0.035, 0.411], [4.501, 1.052, 10.297], [6.905, 6.288, 8.282], [7.883, 2.574, 8.242], [9.856, 3.813, 5.283], [0.066, 5.024, 8.988], [6.192, 9.307, 4.573], [1.006, 1.363, 8.865], [8.176, 5.994, 1.043], [10.636, 8.355, 9.948], [2.434, 4.156, 0.924]], "N": [[7.568, 5.046, 4.873], [7.845, 7.477, 3.498], [1.812, 8.697, 1.311], [3.164, 6.302, 1.925], [3.073, 3.33, 3.334], [3.449, 0.874, 1.604], [9.863, 9.07, 6.576]], "O": [[10.254, 4.411, 0.781], [5.064, 3.965, 5.201], [4.544, 7.871, 4.695], [1.61, 3.498, 5.813], [9.278, 4.234, 7.448], [0.977, 2.173, 0.823], [6.502, 1.982, 0.763], [0.67, 6.985, 7.638], [5.767, 8.692, 8.626], [4.589, 3.556, 0.011], [2.115, 10.192, 7.28], [3.596, 1.644, 7.831], [9.612, 1.746, 4.423], [6.418, 4.368, 1.946], [7.161, 4.249, 10.113], [3.913, 7.974, 10.384], [7.231, 7.413, 6.17], [9.732, 2.471, 9.796], [9.608, 0.877, 7.443], [5.882, 9.707, 0.35], [10.616, 10.523, 0.239], [8.976, 8.37, 1.213], [6.39, 0.642, 8.811], [9.054, 2.04, 1.61], [2.379, 0.073, 10.075], [6.313, 4.197, 7.39], [1.299, 8.065, 5.381], [7.372, 10.115, 6.815], [7.868, 10.149, 2.869], [1.64, 6.539, 10.402], [9.742, 6.602, 5.409], [2.854, 5.626, 4.937], [8.728, 9.613, 9.029], [2.976, 0.794, 5.289], [9.112, 6.569, 9.677], [4.403, 6.146, 7.732], [10.216, 8.979, 3.493], [1.926, 3.593, 9.093], [0.762, 4.77, 3.63], [6.406, 7.067, 10.553], [4.79, 10.196, 6.809], [5.292, 0.876, 3.79], [7.351, 2.548, 5.733], [1.618, 0.406, 3.167]], "Si": [[10.678, 7.678, 6.324], [8.774, 8.743, 2.81], [2.112, 4.239, 4.428], [10.137, 2.772, 0.688], [8.072, 6.664, 4.991], [6.102, 10.098, 7.838], [8.944, 10.062, 7.482], [6.149, 3.577, 0.527], [6.579, 3.994, 5.767], [3.356, 0.418, 6.805], [5.483, 8.355, 10.291], [2.723, 7.378, 0.671]], "Ta": [[3.459, 1.422, 3.417], [1.656, 10.631, 1.237]]}}, "structure_relaxed_by_dft": {"cubic_cell_side_angstrom": 10.689, "positions_angstrom": {"La": [[1.266, 7.16, 3.275], [3.258, 7.713, 6.673], [4.887, 5.683, 3.526], [7.478, 1.882, 3.444], [0.356, 10.646, 5.113], [3.677, 4.016, 7.324], [8.12, 0.13, 0.424], [4.471, 1.051, 10.259], [6.837, 6.342, 8.327], [7.897, 2.584, 8.261], [9.877, 3.756, 5.24], [0.109, 5.053, 9.003], [6.166, 9.266, 4.551], [0.952, 1.423, 8.885], [8.17, 5.987, 1.03], [10.609, 8.398, 9.941], [2.497, 4.055, 0.959]], "N": [[7.623, 4.996, 4.803], [7.839, 7.49, 3.51], [1.816, 8.74, 1.291], [3.165, 6.309, 1.879], [3.11, 3.353, 3.352], [3.363, 1.083, 1.558], [9.948, 8.982, 6.829]], "O": [[10.22, 4.467, 0.77], [5.116, 3.944, 5.195], [4.513, 7.878, 4.624], [1.633, 3.508, 5.809], [9.478, 4.023, 7.456], [0.909, 2.209, 0.884], [6.554, 2.018, 0.587], [0.805, 6.836, 7.541], [5.733, 8.752, 8.649], [4.612, 3.547, 10.552], [2.184, 10.094, 7.263], [3.596, 1.591, 7.843], [9.614, 1.606, 4.488], [6.328, 4.392, 1.863], [7.161, 4.345, 10.068], [3.888, 8.049, 10.366], [7.167, 7.334, 6.143], [9.63, 2.414, 9.901], [9.58, 0.833, 7.459], [5.847, 9.782, 0.382], [10.559, 10.553, 0.319], [9.034, 8.318, 1.231], [6.319, 0.707, 8.696], [9.013, 2.203, 1.744], [2.304, 0.1, 10.079], [6.401, 4.254, 7.363], [1.263, 8.083, 5.368], [7.392, 10.015, 6.805], [7.877, 10.132, 2.83], [1.613, 6.601, 10.376], [9.712, 6.594, 5.446], [2.894, 5.632, 4.964], [8.619, 9.666, 9.109], [2.979, 0.846, 5.312], [9.078, 6.581, 9.631], [4.377, 6.12, 7.766], [10.21, 8.985, 3.525], [1.929, 3.55, 9.117], [0.807, 4.793, 3.62], [6.36, 7.136, 10.602], [4.817, 10.173, 6.732], [5.269, 0.841, 3.744], [7.391, 2.554, 5.747], [1.656, 0.389, 3.191]], "Si": [[0.01, 7.608, 6.346], [8.79, 8.732, 2.809], [2.133, 4.259, 4.439], [10.092, 2.835, 0.745], [8.063, 6.626, 4.978], [6.098, 10.109, 7.794], [8.928, 10.024, 7.554], [6.146, 3.605, 0.44], [6.627, 3.998, 5.748], [3.369, 0.386, 6.797], [5.46, 8.429, 10.318], [2.715, 7.394, 0.647]], "Ta": [[3.45, 1.437, 3.408], [1.619, 10.67, 1.242]]}}, "run_times": ["a learned potential's quench at 7 K/ps in LAMMPS, 4 melts to a run, 4 runs (397 to 403 atoms): 2,336 to 5,175 s each on 4 vCPUs (AMD EPYC, Intel Xeon).", "a learned potential's quench of 6 small cells in LAMMPS (82 atoms): 325 s on 4 vCPUs (AMD EPYC).", "r²SCAN relaxation, 6 runs (77 to 82 atoms): 49 to 181 s each on 16 vCPUs (AMD EPYC, Intel Xeon).", "r²SCAN single point, 6 runs (77 to 82 atoms): 7 to 15 s each on 16 vCPUs (AMD EPYC, Intel Xeon).", "HSE06 single point, 6 runs (77 to 82 atoms): 20 to 42 s each on 16 vCPUs (AMD EPYC, Intel Xeon)."]}